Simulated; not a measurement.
{"series": "Ordered monolayers: R = pentafluorophenyl; bare GaN(10-10); 3.04 molecules per nm²", "what_changes": "the head", "about": "These values are gathered from the members' own records, and the series may have further members that aren't given here. A pair of members is compared in the methods that have both. The methods disagree on it if two put it in opposite orders, each by more than any stated margin, and it's otherwise too close to tell if one is within that margin. Signs are counted likewise. A percentage is null where the mean size is within the margin. Agreement between methods doesn't show that they're right.", "quantities": [{"quantity": "the energy of the equation, per molecule, in eV", "methods_and_checks": ["Plane-wave PAW DFT in VASP 6.6.1, at 0 K with no vibrations. rev-vdW-DF2 relaxed the structures, and r²SCAN+rVV10, optB88-vdW and BEEF-vdW are single points on those. These calculations missed our marks against measured monolayers, as their changes of work function are off by 69 to 87%, mostly too negative, and their energies are unchecked. A second, harder search of 55 random layers found a packing over 0.1 eV lower for 3 of them, by up to 0.3 eV (16%). It moved their changes of work function, which depend strongly on the packing, by about 0.14 eV (12%) on average, and by up to 1.6 eV."], "members": [{"member": "R–COOH → RCOO* + H*", "rev-vdW-DF2": -3.78, "r²SCAN+rVV10": -4.19, "optB88-vdW": -4.09, "BEEF-vdW": -3.57}, {"member": "R–PO(OH)₂ → RPO₃H* + H*", "note": "Protons moved as it relaxed. In each cell the molecules have given 2 to the face, where by the equation they give 1. The values are of the relaxed structure.", "rev-vdW-DF2": -5.54, "r²SCAN+rVV10": -6.03, "optB88-vdW": -5.9, "BEEF-vdW": -5.27}, {"member": "R–SH → RS* + H*", "rev-vdW-DF2": -3.08, "r²SCAN+rVV10": -3.47, "optB88-vdW": -3.36, "BEEF-vdW": -2.77}], "agreement": {"margin": 0.1, "all methods": {"on_each_member's_sign": {"agree": 3, "disagree": 0}, "on_each_pair's_order": {"agree": 3, "disagree": 0}}, "r²SCAN+rVV10 against rev-vdW-DF2": {"on_each_member's_sign": {"agree": 3, "disagree": 0}, "on_each_pair's_order": {"agree": 3, "disagree": 0}, "mean_difference": -0.43, "mean_absolute_difference_as_percent_of_the_mean_size": 10.4, "mean_absolute_difference_in_changes_between_members_as_percent_of_their_mean_size": 4.1}, "optB88-vdW against rev-vdW-DF2": {"on_each_member's_sign": {"agree": 3, "disagree": 0}, "on_each_pair's_order": {"agree": 3, "disagree": 0}, "mean_difference": -0.317, "mean_absolute_difference_as_percent_of_the_mean_size": 7.7, "mean_absolute_difference_in_changes_between_members_as_percent_of_their_mean_size": 3.3}, "BEEF-vdW against rev-vdW-DF2": {"on_each_member's_sign": {"agree": 3, "disagree": 0}, "on_each_pair's_order": {"agree": 3, "disagree": 0}, "mean_difference": 0.263, "mean_absolute_difference_as_percent_of_the_mean_size": 6.4, "mean_absolute_difference_in_changes_between_members_as_percent_of_their_mean_size": 4.1}}}, {"quantity": "the change of work function, in eV", "methods_and_checks": ["Plane-wave PAW DFT in VASP 6.6.1, at 0 K with no vibrations. rev-vdW-DF2 relaxed the structures, and r²SCAN+rVV10, optB88-vdW and BEEF-vdW are single points on those. These calculations missed our marks against measured monolayers, as their changes of work function are off by 69 to 87%, mostly too negative, and their energies are unchecked. A second, harder search of 55 random layers found a packing over 0.1 eV lower for 3 of them, by up to 0.3 eV (16%). It moved their changes of work function, which depend strongly on the packing, by about 0.14 eV (12%) on average, and by up to 1.6 eV."], "members": [{"member": "R–COOH → RCOO* + H*", "rev-vdW-DF2": -0.37, "r²SCAN+rVV10": -0.36, "optB88-vdW": -0.36, "BEEF-vdW": -0.25}, {"member": "R–PO(OH)₂ → RPO₃H* + H*", "note": "Protons moved as it relaxed. In each cell the molecules have given 2 to the face, where by the equation they give 1. The values are of the relaxed structure.", "rev-vdW-DF2": 1.95, "r²SCAN+rVV10": 2.06, "optB88-vdW": 1.98, "BEEF-vdW": 2.16}, {"member": "R–SH → RS* + H*", "rev-vdW-DF2": 0.46, "r²SCAN+rVV10": 0.5, "optB88-vdW": 0.47, "BEEF-vdW": 0.58}], "agreement": {"margin": 0.3, "all methods": {"on_each_member's_sign": {"agree": 2, "disagree": 0, "too_close_to_tell": 1}, "on_each_pair's_order": {"agree": 3, "disagree": 0}}, "r²SCAN+rVV10 against rev-vdW-DF2": {"on_each_member's_sign": {"agree": 3, "disagree": 0}, "on_each_pair's_order": {"agree": 3, "disagree": 0}, "mean_difference": 0.0533, "mean_absolute_difference_as_percent_of_the_mean_size": 5.8, "mean_absolute_difference_in_changes_between_members_as_percent_of_their_mean_size": 4.3}, "optB88-vdW against rev-vdW-DF2": {"on_each_member's_sign": {"agree": 3, "disagree": 0}, "on_each_pair's_order": {"agree": 3, "disagree": 0}, "mean_difference": 0.0167, "mean_absolute_difference_as_percent_of_the_mean_size": 1.8, "mean_absolute_difference_in_changes_between_members_as_percent_of_their_mean_size": 0.9}, "BEEF-vdW against rev-vdW-DF2": {"on_each_member's_sign": {"agree": 2, "disagree": 0, "too_close_to_tell": 1}, "on_each_pair's_order": {"agree": 3, "disagree": 0}, "mean_difference": 0.15, "mean_absolute_difference_as_percent_of_the_mean_size": 16.2, "mean_absolute_difference_in_changes_between_members_as_percent_of_their_mean_size": 3.9}}}]}